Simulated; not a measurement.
{"material": "F-43m SiC(100) on Pnnm OsP₂(101)", "family": "junctions of semiconductors and insulators", "design": {"substrate": "OsP2", "film": "SiC", "fit": 1}, "method": "One abrupt interface between two stoichiometric slabs in vacuum, at 0 K, with the film strained to the substrate. Indices are on the axes of each space group's standard setting. Each crystal was relaxed beforehand in r²SCAN+rVV10 in VASP. The learned potential PET-MAD ranked its faces and endings, and with D3 chose the arrangement, and but for magnetic metals and some other magnets set the film's thinning and inner displacements and each slab's far face, which DFT holds as they are. r²SCAN+rVV10 in our DFT code (PAW, 480 eV, dipole correction) relaxed up to 6 Å on each side of the interface, and the same atoms of each slab alone, for up to three pairs of endings. The values are those of the pair whose joined cell has the lowest energy in that DFT, once their unlike far faces are allowed for. The joined cells have the same atoms, and what one far face costs more than another is taken from single points of the same method, on slabs as wide as one repeat of the ending, which have those far faces, as the potential relaxed them, under the same top. Band edges are those of the unstrained bulk crystals in HSE06, plus any spin–orbit shift, lined up by the atoms' potentials in each slab's middle, and followed to the interface along any field there. The spin–orbit shifts of OsP₂ are from r²SCAN in VASP.", "check_against_measurements": {"summary": "The valence offsets were compared with published measurements on 103 pairs, whatever face was measured, and the conduction offsets on 40, many of them derived from measured gaps. They were 0.91 and 0.93 eV off (root mean square). Half of the valence offsets were within 0.38 eV, but 19 missed by over 1 eV, and the worst by 3.9 eV. Sorted afterwards, those with a face that is said to be made neutral by a partly filled plane, or with a warning of a field, did no better than predicting no change, and those with a gap of over 6 eV were about 1.2 eV off. The work and the dipole are unchecked. About a fifth of the library was added after this comparison: most of its magnets, ordered alloys and semimetals, every crystal of over 24 atoms, and those with Pr, Nd or a noble gas.", "properties": {"valence offset": {"bar": "missed, with a mean error in a change of 0.92 eV, against a bar of 0.35 and 1.76 for predicting no change", "least_change_taken_as_resolved": "0.95 eV"}, "conduction offset": {"bar": "missed, with a mean error in a change of 0.70 eV, against a bar of 0.35 and 1.42 for predicting no change", "least_change_taken_as_resolved": "0.95 eV"}}}, "known_limit": "Our DFT code often warns that a k-mesh, which is shifted off Γ, lacks the crystal's symmetry. For 107 bulk crystals with that warning, the HSE06 gaps were within 0.1 eV of VASP's. Its effect on the slabs is untested.", "warnings": ["Nothing tests how far the two crystals would react in time, or whether this interface could be grown. Other faces, endings or oxygen contents can give very different values."], "caution": "Some of these results are doubtful; see the notes after them.", "substrate": {"formula": "OsP2", "space_group": "Pnnm", "lattice_lengths_A": [5.088, 5.895, 2.931], "face": "(101)", "cells_in_the_ending": 1, "outer_planes_before_relaxing": "P₂, Os₂ at 0.4 Å, P₂ at 0.8 Å, P₂ at 2.5 Å", "on_the_relaxed_bare_face": "each element's outermost atom lies at a depth of 0.0 Å for P and 0.4 Å for Os", "hse06_gap_eV": 1.37, "r2scan_rvv10_gap_without_spin_orbit_coupling_eV": 0.92, "spin_orbit_coupling_included": true, "bare_ionisation_energy_eV": 5.61, "bare_electron_affinity_eV": 4.24}, "film": {"formula": "SiC", "space_group": "F-43m", "lattice_lengths_A": [4.35, 4.35, 4.35], "face": "(100)", "cells_in_the_ending": 2, "outer_planes_before_relaxing": "C, Si₂ at 1.1 Å, C₂ at 2.2 Å", "on_the_relaxed_bare_face": "each element's outermost atom lies at a depth of 0.0 Å for C and 0.1 Å for Si", "note": "The lattice lengths are the unstrained crystal's, and the bare levels the strained film's.", "hse06_gap_eV": 2.22, "r2scan_rvv10_gap_without_spin_orbit_coupling_eV": 1.68, "spin_orbit_coupling_included": false, "bare_ionisation_energy_eV": null, "bare_electron_affinity_eV": null}, "fit": "4 cells of SiC(100) on 1 of OsP₂(101), with [01-1] along [10-1], in 34.6 Å² and 126 atoms; the film is strained by −4.2% and −4.6% in the plane and +3.1% along its normal", "values": {"valence_offset_eV": -0.67, "conduction_offset_eV": 0.18, "work_of_separation_J_per_m2": null, "shortest_distance_across_A": 1.77, "interface_dipole_eV": null, "alignment": "straddling (type I), with the lower conduction edge in OsP₂ and the higher valence edge in OsP₂"}, "standard_errors": {}, "definitions": {"valence_offset_eV": "The film's valence edge less the substrate's.", "conduction_offset_eV": "The film's conduction edge less the substrate's.", "work_of_separation_J_per_m2": "The energy to part the interface into two relaxed slabs, with the film still strained.", "shortest_distance_across_A": "The shortest distance between an atom of the substrate and one of the film.", "interface_dipole_eV": "How far joining raises the film's levels against the substrate's, from where a common vacuum level puts them."}, "search": ["OsP₂ ends, before relaxing and in one cell of its face, in P₂, Os₂ at 0.4 Å, P₂ at 0.8 Å, P₂ at 2.5 Å", "SiC(100) is made neutral by a partly filled outer plane, and ends, before relaxing and in 2 cells of its face, in C, Si₂ at 1.1 Å, C₂ at 2.2 Å"], "other_endings": null, "bonding": "shortest distance across 1.77 Å (C–P, the film's atom first); contacts within 1.17 times their covalent radii and 0.7 Å of both atoms' shortest: C–P 5.8 per nm² at 1.77 Å, C–Os 5.8 per nm² at 2.24 Å", "structure": {"cell_A": [[5.872, 0.0, 0.0], [0.0, 5.895, 0.0], [0.0, 0.0, 56.0]], "symbols": "P P Os Os P P P P Os Os P P P P Os Os P P P P Os Os P P P P Os Os P P P P Os Os P P P P Os Os P P P P Os Os P P P P Os Os P P C Si Si C C Si Si C C Si Si C C Si Si C C Si Si C C Si Si C C Si Si C C Si Si C C Si Si C C Si Si C C Si Si C C Si Si C C Si Si C C Si Si C C Si Si C C Si Si C C Si Si C C Si Si C", "substrate_atoms": 54, "positions_from_the_learned_potential_A": [[5.15, 3.72, 6.85], [2.21, 5.13, 6.84], [0.06, 5.83, 7.26], [2.99, 3.02, 7.25], [0.79, 2.2, 7.36], [3.72, 0.76, 7.36], [3.65, 3.69, 9.28], [0.72, 5.15, 9.28], [4.37, 0.01, 9.7], [1.43, 2.94, 9.7], [5.1, 2.2, 10.09], [2.17, 0.75, 10.09], [2.19, 3.7, 11.79], [5.13, 5.15, 11.79], [2.91, 0.0, 12.2], [5.84, 2.95, 12.2], [3.62, 2.2, 12.62], [0.69, 0.75, 12.62], [0.73, 3.7, 14.33], [3.66, 5.15, 14.33], [1.44, 0.0, 14.74], [4.38, 2.95, 14.74], [2.16, 2.2, 15.16], [5.1, 0.75, 15.16], [5.14, 3.7, 16.87], [2.2, 5.15, 16.87], [5.85, 0.0, 17.28], [2.92, 2.95, 17.28], [0.7, 2.2, 17.7], [3.63, 0.75, 17.7], [3.67, 3.7, 19.41], [0.74, 5.15, 19.41], [4.39, 0.0, 19.82], [1.45, 2.95, 19.82], [5.11, 2.2, 20.24], [2.17, 0.75, 20.24], [2.21, 3.7, 21.95], [5.15, 5.15, 21.95], [2.93, 0.0, 22.36], [5.86, 2.95, 22.36], [3.64, 2.2, 22.78], [0.71, 0.75, 22.78], [0.75, 3.69, 24.48], [3.69, 5.15, 24.48], [1.49, 5.89, 24.87], [4.42, 2.95, 24.87], [2.21, 2.21, 25.31], [5.15, 0.73, 25.31], [5.02, 3.75, 27.05], [2.09, 5.09, 27.05], [5.79, 0.05, 27.38], [2.85, 2.9, 27.38], [0.61, 2.27, 27.79], [3.54, 0.67, 27.79], [0.03, 4.41, 49.16], [1.56, 4.42, 48.22], [4.37, 4.42, 48.21], [4.43, 2.95, 47.06], [4.43, 5.89, 47.06], [0.03, 2.96, 45.95], [0.03, 5.88, 45.95], [0.03, 4.42, 44.81], [2.97, 4.42, 44.83], [1.5, 4.42, 43.71], [4.43, 4.42, 43.71], [4.43, 2.94, 42.59], [4.43, 5.89, 42.59], [0.03, 2.94, 41.46], [0.03, 5.89, 41.46], [0.03, 4.42, 40.35], [2.97, 4.42, 40.35], [1.5, 4.42, 39.22], [4.43, 4.42, 39.22], [4.43, 2.94, 38.1], [4.43, 5.89, 38.1], [0.03, 2.94, 36.98], [0.03, 5.89, 36.98], [0.03, 4.42, 35.86], [2.97, 4.42, 35.86], [1.5, 4.42, 34.75], [4.43, 4.41, 34.75], [4.43, 2.95, 33.62], [4.43, 5.88, 33.64], [0.05, 2.96, 32.5], [0.01, 5.89, 32.5], [0.0, 4.43, 31.37], [2.94, 4.41, 31.37], [4.47, 1.63, 30.3], [4.39, 4.3, 30.21], [4.45, 0.08, 29.2], [2.96, 1.47, 49.16], [4.5, 1.47, 48.22], [1.44, 1.47, 48.21], [1.5, 5.89, 47.06], [1.5, 2.95, 47.06], [2.97, 0.01, 45.95], [2.97, 2.93, 45.95], [2.97, 1.47, 44.81], [0.03, 1.47, 44.83], [4.44, 1.47, 43.71], [1.49, 1.47, 43.71], [1.5, 5.89, 42.59], [1.5, 2.94, 42.59], [2.97, 5.89, 41.46], [2.97, 2.94, 41.46], [2.97, 1.47, 40.35], [0.03, 1.47, 40.35], [4.43, 1.47, 39.22], [1.5, 1.47, 39.22], [1.5, 5.89, 38.1], [1.5, 2.94, 38.1], [2.97, 5.89, 36.98], [2.97, 2.94, 36.98], [2.97, 1.47, 35.86], [0.03, 1.47, 35.86], [4.43, 1.47, 34.74], [1.5, 1.47, 34.74], [1.5, 5.89, 33.62], [1.5, 2.95, 33.64], [2.98, 5.87, 32.5], [2.95, 2.95, 32.5], [3.0, 1.46, 31.42], [0.06, 1.48, 31.42], [1.46, 4.53, 30.21], [1.54, 1.31, 30.3], [1.51, 2.86, 29.2]], "relaxed_positions_A": [[5.15, 3.72, 6.85], [2.21, 5.13, 6.84], [0.06, 5.83, 7.26], [2.99, 3.02, 7.25], [0.79, 2.2, 7.36], [3.72, 0.76, 7.36], [3.65, 3.69, 9.28], [0.72, 5.15, 9.28], [4.37, 0.01, 9.7], [1.43, 2.94, 9.7], [5.1, 2.2, 10.09], [2.17, 0.75, 10.09], [2.19, 3.7, 11.79], [5.13, 5.15, 11.79], [2.91, 0.0, 12.2], [5.84, 2.95, 12.2], [3.62, 2.2, 12.62], [0.69, 0.75, 12.62], [0.73, 3.7, 14.33], [3.66, 5.15, 14.33], [1.44, 0.0, 14.74], [4.38, 2.95, 14.74], [2.16, 2.2, 15.16], [5.1, 0.75, 15.16], [5.14, 3.7, 16.87], [2.2, 5.15, 16.87], [5.85, 0.0, 17.28], [2.92, 2.95, 17.28], [0.7, 2.2, 17.7], [3.63, 0.75, 17.7], [3.67, 3.7, 19.41], [0.74, 5.15, 19.41], [4.39, 0.0, 19.82], [1.45, 2.95, 19.82], [5.11, 2.2, 20.24], [2.17, 0.75, 20.24], [2.21, 3.7, 21.95], [5.15, 5.15, 21.95], [2.93, 0.0, 22.36], [5.86, 2.95, 22.36], [3.64, 2.2, 22.78], [0.71, 0.75, 22.78], [0.77, 3.69, 24.48], [3.7, 5.15, 24.48], [1.49, 5.88, 24.9], [4.42, 2.96, 24.9], [2.21, 2.2, 25.34], [5.15, 0.74, 25.34], [5.05, 3.75, 27.04], [2.11, 5.09, 27.04], [5.81, 0.04, 27.46], [2.87, 2.91, 27.47], [0.57, 2.27, 27.8], [3.51, 0.68, 27.8], [-0.06, 4.41, 49.16], [1.47, 4.42, 48.22], [4.29, 4.42, 48.21], [4.35, 2.95, 47.06], [4.35, 5.89, 47.06], [-0.06, 2.96, 45.95], [-0.06, 5.88, 45.95], [-0.06, 4.42, 44.81], [2.88, 4.42, 44.83], [1.42, 4.42, 43.71], [4.34, 4.42, 43.71], [4.35, 2.94, 42.59], [4.35, 5.89, 42.59], [-0.06, 2.94, 41.47], [-0.06, 5.89, 41.47], [-0.06, 4.42, 40.35], [2.88, 4.42, 40.35], [1.41, 4.42, 39.22], [4.35, 4.42, 39.22], [4.35, 2.94, 38.1], [4.35, 5.89, 38.1], [-0.06, 2.94, 36.98], [-0.06, 5.89, 36.98], [-0.06, 4.42, 35.86], [2.88, 4.42, 35.86], [1.41, 4.42, 34.75], [4.35, 4.41, 34.75], [4.34, 2.95, 33.62], [4.34, 5.88, 33.63], [-0.06, 2.96, 32.51], [-0.08, 5.89, 32.5], [-0.11, 4.43, 31.36], [2.83, 4.41, 31.36], [4.36, 1.59, 30.32], [4.28, 4.34, 30.23], [4.39, 0.07, 29.2], [2.88, 1.47, 49.16], [4.41, 1.47, 48.22], [1.35, 1.47, 48.21], [1.41, 5.89, 47.06], [1.41, 2.95, 47.06], [2.88, 0.01, 45.95], [2.88, 2.93, 45.95], [2.88, 1.47, 44.81], [-0.06, 1.47, 44.83], [4.35, 1.47, 43.71], [1.41, 1.47, 43.71], [1.41, 5.89, 42.59], [1.41, 2.94, 42.59], [2.88, 5.89, 41.47], [2.88, 2.94, 41.47], [2.88, 1.47, 40.35], [-0.06, 1.47, 40.35], [4.35, 1.47, 39.22], [1.41, 1.47, 39.22], [1.41, 5.89, 38.1], [1.41, 2.94, 38.1], [2.88, 5.89, 36.98], [2.88, 2.94, 36.98], [2.88, 1.47, 35.86], [-0.06, 1.47, 35.86], [4.35, 1.47, 34.74], [1.41, 1.47, 34.74], [1.4, 5.89, 33.62], [1.4, 2.95, 33.63], [2.88, 5.87, 32.51], [2.85, 2.95, 32.51], [2.9, 1.46, 31.41], [-0.04, 1.49, 31.41], [1.35, 4.5, 30.23], [1.43, 1.35, 30.32], [1.46, 2.88, 29.2]], "largest_force_eV_per_A": 0.065}, "notes_on_the_results": {"warnings": ["The slab of OsP₂ carries a field, by which its levels are put 0.20 eV lower at the interface than in its middle. The values are less sure for that.", "Alone, the slab of OsP₂ has states deep in its gap, as a face that isn't fully reconstructed does. Its bare levels, the dipole and the work may therefore be far from a real surface's, and so may the line-up where the crystals hardly bond.", "The slab of SiC carries a field, by which its levels are put 0.18 eV lower at the interface than in its middle. The values are less sure for that.", "Alone, the slab of SiC has states deep in its gap, as a face that isn't fully reconstructed does. Its bare levels, the dipole and the work may therefore be far from a real surface's, and so may the line-up where the crystals hardly bond.", "The joined cell has next to no gap in r²SCAN, so the offsets depend on how the states there are filled.", "Alone, the slab of SiC has rearranged, moving an atom of C by 1.9 Å. Its bare levels are that slab's, and the work is measured against it.", "The comparison with measurements ranked the pairs of endings by their works of separation less the learned potential's costs of cutting their faces, and wasn't repeated with this ranking."], "why_null": "Values of work_of_separation_J_per_m2, other_endings, bare_ionisation_energy_eV, bare_electron_affinity_eV and interface_dipole_eV that aren't known to be sound are left out."}, "run_times": ["structure search with the learned potential PET-MAD and D3 (126 atoms): 321 s on 16 vCPUs (AMD EPYC).", "r²SCAN+rVV10 potentials and edges of a bulk crystal in our DFT code, 2 runs (2 to 6 atoms): 6 to 11 s each on 16 vCPUs (AMD EPYC, Intel Xeon).", "HSE06 band edges of a bulk crystal in our DFT code, 2 runs (2 to 6 atoms): 7 to 8 s each on 16 vCPUs (AMD EPYC, Intel Xeon).", "r²SCAN+rVV10 relaxation of a slab in our DFT code, 5 runs (54 to 126 atoms): 71 to 1,068 s each on 16 vCPUs (AMD EPYC, Intel Xeon).", "r²SCAN+rVV10 single point of a slab in our DFT code, 5 runs (54 to 126 atoms): 20 to 231 s each on 16 vCPUs (AMD EPYC).", "r²SCAN+rVV10 single points of two or three slabs that differ in their far faces, for the ranking, in our DFT code (36 to 40 atoms): 62 s on 16 vCPUs (Intel Xeon).", "HSE06 band edges of OsP₂, at listed points and over the zone, in our DFT code (6 atoms): 14 s on 16 vCPUs (AMD EPYC).", "HSE06 band edges of SiC, at listed points and over the zone, in our DFT code (2 atoms): 7 s on 16 vCPUs (Intel Xeon)."]}